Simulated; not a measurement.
{"material": "P4₂/mnm RuO₂(100) on Fm-3m ZrO₂(111)", "family": "metals on semiconductors and insulators", "design": {"substrate": "ZrO2 Fm-3m", "film": "RuO2", "fit": 1}, "method": "One abrupt interface between two stoichiometric slabs in vacuum, at 0 K, with the film strained to the substrate. Indices are on the axes of each space group's standard setting. Each crystal was relaxed beforehand in r²SCAN+rVV10 in VASP. The learned potential PET-MAD ranked its faces and endings, and with D3 chose the arrangement, and but for magnetic metals and some other magnets set the film's thinning and inner displacements and each slab's far face, which DFT holds as they are. r²SCAN+rVV10 in our DFT code (PAW, 480 eV, dipole correction) relaxed up to 6 Å on each side of the interface, and the same atoms of each slab alone, for up to three pairs of endings. The values are those of the pair with the highest work of separation less the cost of its two cuts, which is the potential's less what the bare slabs gain in DFT. Band edges are those of the unstrained bulk crystals in HSE06, plus any spin–orbit shift from r²SCAN in VASP, lined up by the atoms' potentials in each slab's middle, and followed to the interface along any field there.", "check_against_measurements": {"summary": "The barriers were compared with published measurements on 249 pairs, whatever face was measured and with a pair's two barriers related by its measured gap, and were 0.45 eV off for electrons and 0.53 for holes (root mean square), with the largest misses on wide gaps. Their differences between two substrates under one metal beat predicting none, though for electrons only narrowly without the gaps of over 5 eV, but those between two metals on one substrate didn't: they were 0.44 eV off against 0.38, though 70% of those measured at 0.2 eV or more had the right sign. The works were compared with those of 62 pairs, mostly from liquid drops on ceramics or glass and then raised by 28% (the median by which the solid metals' calculated surface energies exceed their liquids' measured surface tensions), and were 0.76 J/m² too high on average, most of all on nitrides, SiC and diamond, and their differences were worse than predicting none (1.04 against 0.54 J/m²). The dipole is unchecked. Where two metals' barriers were calculated to differ by 0.65 eV or more, the measured difference was typically a third of that, so a ranking of metals is the calculation's, and may not hold in real contacts. The 25 electron barriers that were calculated at 0.6 eV or less, with 1.5 eV or more for holes, were 0.5 eV too low on average. About a fifth of the library was added after this comparison: most of its magnets, ordered alloys and semimetals, every crystal of over 24 atoms, and those with Pr, Nd or a noble gas. Eleven electron barriers with those metals, seven of them Cr's, were then 0.77 eV off, or 0.43 without Cr on BN, which was 2.2 eV too low. Three more were stopped unfinished.", "properties": {"electron barrier": {"bar": "missed, with an error in a change of substrate of 0.63 eV, against a bar of 0.40 and 1.31 for predicting no change", "least_change_taken_as_resolved": "0.65 eV"}, "hole barrier": {"bar": "missed, with an error in a change of substrate of 0.80 eV, against a bar of 0.40 and 1.71 for predicting no change", "least_change_taken_as_resolved": "0.8 eV"}}, "failed": {"a barrier's change between two metals on one substrate": "an error of 0.44 eV, against a bar of 0.40 and 0.38 for predicting no change", "work of separation": "an error in a change of 1.04 J/m², against a bar of 0.45 and 0.54 for predicting no change"}}, "known_limit": "Against measurements of liquid metals on crystals with a gap, this method's works of separation did worse than predicting no change. They are those of ideal, clean faces, and can be many times the measured ones, above all on diamond, SiC and nitrides. Our DFT code often warns that a k-mesh, which is shifted off Γ, lacks the crystal's symmetry. For 107 bulk crystals with that warning, the HSE06 gaps were within 0.1 eV of VASP's. Its effect on the slabs is untested.", "warnings": ["Nothing tests how far the two crystals would react in time, or whether this interface could be grown. Other faces, endings or oxygen contents can give very different values."], "caution": "Some of these results are doubtful; see the notes after them.", "substrate": {"formula": "ZrO2", "space_group": "Fm-3m", "lattice_lengths_A": [5.081, 5.081, 5.081], "face": "(111)", "cells_in_the_ending": 1, "outer_planes_before_relaxing": "O, Zr at 0.7 Å, O at 1.5 Å, O at 2.9 Å", "on_the_relaxed_bare_face": "each element's outermost atom lies at a depth of 0.0 Å for O and 0.8 Å for Zr", "hse06_gap_eV": 5.0, "r2scan_rvv10_gap_without_spin_orbit_coupling_eV": 3.89, "spin_orbit_coupling_included": true, "bare_ionisation_energy_eV": 7.88, "bare_electron_affinity_eV": 2.88}, "film": {"formula": "RuO2", "space_group": "P4_2/mnm", "lattice_lengths_A": [4.469, 4.469, 3.11], "face": "(100)", "cells_in_the_ending": 1, "outer_planes_before_relaxing": "O, Ru at 0.9 Å, O at 1.7 Å, O at 2.2 Å", "on_the_relaxed_bare_face": "each element's outermost atom lies at a depth of 0.0 Å for O and 1.0 Å for Ru", "note": "The lattice lengths are the unstrained crystal's, and the bare levels the strained film's.", "bare_work_function_eV": 5.79}, "fit": "4 cells of RuO₂(100) on 5 of ZrO₂(111), with [001] along [1-21], in 55.9 Å² and 177 atoms; the film is strained by +0.5% and +0.0% in the plane and −0.6% along its normal", "values": {"electron_barrier_eV": 2.82, "hole_barrier_eV": 2.18, "work_of_separation_J_per_m2": 2.06, "shortest_distance_across_A": 1.9, "interface_dipole_eV": 0.09}, "standard_errors": {}, "definitions": {"electron_barrier_eV": "The substrate's conduction edge less the Fermi level.", "hole_barrier_eV": "The Fermi level less the substrate's valence edge.", "work_of_separation_J_per_m2": "The energy to part the interface into two relaxed slabs, with the film still strained.", "shortest_distance_across_A": "The shortest distance between an atom of the substrate and one of the film.", "interface_dipole_eV": "How far joining raises the film's levels against the substrate's, from where a common vacuum level puts them."}, "search": ["the learned potential PET-MAD, with D3's dispersion, relaxed 32 placings, and has a work of separation of 1.92 J/m² for this one", "ZrO₂ ends, before relaxing and in one cell of its face, in O, Zr at 0.7 Å, O at 1.5 Å, O at 2.9 Å", "RuO₂ ends, before relaxing and in one cell of its face, in O, Ru at 0.9 Å, O at 1.7 Å, O at 2.2 Å"], "other_endings": [], "bonding": "shortest distance across 1.90 Å (Ru–O, the film's atom first); contacts within 1.17 times their covalent radii and 0.7 Å of both atoms' shortest: Ru–O 7.2 per nm² at 1.90–2.13 Å, O–Zr 8.9 per nm² at 2.05–2.47 Å", "structure": {"cell_A": [[0.0, 6.223, 0.0], [-8.982, -3.111, 0.0], [0.0, 0.0, 48.0]], "symbols": "O Zr O O Zr O O Zr O O Zr O O Zr O O Zr O O Zr O O Zr O O Zr O O Zr O O Zr O O Zr O O Zr O O Zr O O Zr O O Zr O O Zr O O Zr O O Zr O O Zr O O Zr O O Zr O O Zr O O Zr O O Zr O O Zr O O Zr O O Zr O O Zr O O Zr O O Zr O O Zr O O Zr O O Zr O O Zr O O Ru O O Ru O O Ru O O Ru O O Ru O O Ru O O Ru O O Ru O O Ru O O Ru O O Ru O O Ru O O Ru O O Ru O O Ru O O Ru O O Ru O O Ru O O Ru O O Ru O O Ru O O Ru O O Ru O O Ru O", "substrate_atoms": 105, "positions_from_the_learned_potential_A": [[-7.18, 2.07, 7.41], [-7.19, -0.01, 8.2], [-5.39, 1.04, 8.94], [-7.18, -0.0, 10.35], [-5.39, 1.03, 11.09], [-7.18, 2.07, 11.82], [-5.39, 1.04, 13.29], [-7.19, 2.07, 14.03], [-7.19, 0.0, 14.76], [-7.19, 2.07, 16.23], [-7.19, 0.0, 16.96], [-5.39, 1.04, 17.69], [-7.19, 0.0, 19.16], [-5.39, 1.04, 19.89], [-7.19, 2.07, 20.63], [-5.39, 1.07, 22.05], [-7.14, 2.01, 22.79], [-7.08, -0.11, 23.37], [-7.24, 1.78, 24.99], [-7.0, -0.16, 25.69], [-5.39, 1.06, 26.74], [-3.59, 2.07, 7.41], [-3.59, -0.01, 8.2], [-1.79, 1.04, 8.94], [-3.59, -0.0, 10.35], [-1.8, 1.03, 11.09], [-3.59, 2.07, 11.82], [-1.8, 1.04, 13.29], [-3.59, 2.07, 14.03], [-3.59, 0.0, 14.76], [-3.59, 2.07, 16.23], [-3.59, 0.0, 16.96], [-1.8, 1.04, 17.69], [-3.59, 0.0, 19.16], [-1.8, 1.04, 19.89], [-3.59, 2.07, 20.63], [-1.75, 1.03, 22.04], [-3.57, 2.08, 22.78], [-3.55, 0.11, 23.51], [-3.58, 2.09, 25.22], [-3.67, 0.11, 25.8], [-1.11, 1.23, 26.67], [-5.39, -1.04, 7.41], [-5.39, 3.1, 8.2], [-3.59, 4.15, 8.94], [-5.39, 3.11, 10.35], [-3.6, 4.15, 11.09], [-5.39, -1.04, 11.82], [-3.59, 4.15, 13.29], [-5.39, -1.04, 14.03], [-5.39, 3.11, 14.76], [-5.39, -1.04, 16.23], [-5.39, 3.11, 16.96], [-3.59, 4.15, 17.69], [-5.39, 3.11, 19.16], [-3.59, 4.15, 19.89], [-5.39, -1.04, 20.63], [-3.6, 4.17, 22.07], [-5.37, -1.08, 22.79], [-5.38, 3.07, 23.61], [-5.18, -0.96, 24.95], [-5.62, 2.99, 25.77], [-5.09, 4.3, 27.21], [-8.98, -1.04, 7.41], [-0.0, 6.21, 8.2], [-7.18, -2.08, 8.94], [-8.98, 3.11, 10.35], [-7.19, -2.08, 11.09], [-8.98, -1.04, 11.82], [-7.19, -2.07, 13.29], [0.0, 2.07, 14.03], [-0.0, 0.0, 14.76], [0.0, 2.07, 16.23], [-0.0, 0.0, 16.96], [-7.19, -2.07, 17.69], [-0.0, 0.0, 19.16], [-7.19, -2.07, 19.89], [0.0, 2.07, 20.63], [-7.23, -2.19, 22.11], [-8.96, -1.01, 22.88], [-0.2, 0.12, 23.8], [-8.94, -0.25, 24.91], [-8.96, 2.85, 25.88], [-7.35, -2.11, 25.49], [-1.79, 5.19, 7.41], [-1.8, 3.1, 8.2], [-8.98, 1.04, 8.94], [-1.8, 3.11, 10.35], [-0.0, 4.15, 11.09], [-1.8, 5.18, 11.82], [-0.0, 4.15, 13.29], [-1.8, 5.19, 14.03], [-1.8, 3.11, 14.76], [-1.8, 5.19, 16.23], [-1.8, 3.11, 16.96], [-0.0, 4.15, 17.69], [-1.8, 3.11, 19.16], [0.0, 4.15, 19.89], [-1.8, 5.19, 20.63], [-0.01, 4.22, 22.17], [-1.82, 5.24, 22.84], [-1.9, 3.07, 23.52], [-2.05, 5.12, 25.14], [-1.73, 3.1, 25.72], [-0.61, 4.36, 27.06], [-4.83, 4.36, 40.59], [-4.27, 2.8, 39.66], [-3.3, 4.36, 38.81], [-5.57, 2.81, 38.31], [-6.43, -1.86, 37.43], [-2.8, 2.81, 36.55], [-5.04, 4.36, 36.08], [-4.19, 2.8, 35.2], [-3.36, 4.37, 34.3], [-5.6, 2.81, 33.87], [-6.44, -1.85, 32.98], [-2.8, 2.81, 32.12], [-5.05, 4.37, 31.63], [-4.19, 2.81, 30.76], [-3.31, 4.37, 29.91], [-5.57, 2.75, 29.39], [-6.42, -1.9, 28.57], [-2.75, 2.89, 27.64], [-0.34, 4.36, 40.59], [-8.76, -0.31, 39.66], [-7.79, 1.25, 38.81], [-1.08, 2.81, 38.31], [-1.94, 4.36, 37.43], [-7.29, -0.3, 36.55], [-0.55, 4.36, 36.08], [-8.68, -0.31, 35.2], [-7.85, 1.26, 34.3], [-1.11, 2.81, 33.87], [-1.95, 4.37, 32.98], [-7.3, -0.3, 32.1], [-0.57, 4.37, 31.61], [-8.69, -0.3, 30.74], [-7.81, 1.26, 29.9], [-1.07, 2.82, 29.35], [-1.95, 4.41, 28.57], [-7.36, -0.37, 27.71], [-4.83, 1.25, 40.59], [-4.27, -0.31, 39.66], [-3.3, 1.25, 38.81], [-5.57, -0.3, 38.31], [-6.43, 1.25, 37.43], [-2.8, -0.3, 36.55], [-5.04, 1.25, 36.08], [-4.19, -0.31, 35.2], [-3.36, 1.26, 34.3], [-5.6, -0.3, 33.87], [-6.44, 1.26, 32.98], [-2.8, -0.3, 32.11], [-5.05, 1.25, 31.63], [-4.19, -0.3, 30.76], [-3.3, 1.26, 29.92], [-5.58, -0.31, 29.4], [-6.48, 1.21, 28.55], [-2.94, -0.29, 27.68], [-0.34, 1.25, 40.59], [-8.76, 2.8, 39.66], [-7.79, -1.86, 38.81], [-1.08, -0.3, 38.31], [-1.94, 1.25, 37.43], [-7.29, 2.81, 36.55], [-0.55, 1.25, 36.08], [-8.68, 2.8, 35.2], [-7.85, -1.85, 34.3], [-1.11, -0.3, 33.87], [-1.95, 1.26, 32.98], [-7.3, 2.81, 32.11], [-0.56, 1.26, 31.62], [-8.69, 2.82, 30.75], [-7.8, -1.87, 29.89], [-1.06, -0.25, 29.36], [-2.0, 1.28, 28.51], [-7.26, 2.76, 27.54]], "relaxed_positions_A": [[-7.18, 2.07, 7.41], [-7.19, -0.01, 8.2], [-5.39, 1.04, 8.94], [-7.18, -0.0, 10.35], [-5.39, 1.03, 11.09], [-7.18, 2.07, 11.82], [-5.39, 1.04, 13.29], [-7.19, 2.07, 14.03], [-7.19, 0.0, 14.76], [-7.19, 2.07, 16.23], [-7.19, 0.0, 16.96], [-5.39, 1.04, 17.69], [-7.19, 0.0, 19.16], [-5.39, 1.04, 19.89], [-7.19, 2.07, 20.63], [-5.39, 1.07, 22.05], [-7.15, 2.02, 22.8], [-7.07, -0.1, 23.38], [-7.24, 1.76, 25.0], [-6.99, -0.17, 25.7], [-5.38, 1.06, 26.74], [-3.59, 2.07, 7.41], [-3.59, -0.01, 8.2], [-1.79, 1.04, 8.94], [-3.59, -0.0, 10.35], [-1.8, 1.03, 11.09], [-3.59, 2.07, 11.82], [-1.8, 1.04, 13.29], [-3.59, 2.07, 14.03], [-3.59, 0.0, 14.76], [-3.59, 2.07, 16.23], [-3.59, 0.0, 16.96], [-1.8, 1.04, 17.69], [-3.59, 0.0, 19.16], [-1.8, 1.04, 19.89], [-3.59, 2.07, 20.63], [-1.75, 1.03, 22.05], [-3.57, 2.08, 22.78], [-3.56, 0.11, 23.51], [-3.58, 2.1, 25.21], [-3.67, 0.11, 25.81], [-1.08, 1.23, 26.68], [-5.39, -1.04, 7.41], [-5.39, 3.1, 8.2], [-3.59, 4.15, 8.94], [-5.39, 3.11, 10.35], [-3.6, 4.15, 11.09], [-5.39, -1.04, 11.82], [-3.59, 4.15, 13.29], [-5.39, -1.04, 14.03], [-5.39, 3.11, 14.76], [-5.39, -1.04, 16.23], [-5.39, 3.11, 16.96], [-3.59, 4.15, 17.69], [-5.39, 3.11, 19.16], [-3.59, 4.15, 19.89], [-5.39, -1.04, 20.63], [-3.6, 4.17, 22.08], [-5.36, -1.07, 22.79], [-5.38, 3.07, 23.62], [-5.17, -0.97, 24.96], [-5.61, 2.99, 25.77], [-5.1, 4.28, 27.22], [-8.98, -1.04, 7.41], [-0.0, 6.21, 8.2], [-7.18, -2.08, 8.94], [-8.98, 3.11, 10.35], [-7.19, -2.08, 11.09], [-8.98, -1.04, 11.82], [-7.19, -2.07, 13.29], [0.0, 2.07, 14.03], [0.0, 0.0, 14.76], [0.0, 2.07, 16.23], [0.0, 0.0, 16.96], [-7.19, -2.07, 17.69], [0.0, 0.0, 19.16], [-7.19, -2.07, 19.89], [0.0, 2.07, 20.63], [-7.23, -2.18, 22.1], [-8.96, -1.01, 22.88], [-0.18, 0.1, 23.79], [-8.93, -0.27, 24.92], [-8.96, 2.86, 25.89], [-7.34, -2.12, 25.49], [-1.79, 5.19, 7.41], [-1.8, 3.1, 8.2], [-8.98, 1.04, 8.94], [-1.8, 3.11, 10.35], [-0.0, 4.15, 11.09], [-1.8, 5.18, 11.82], [0.0, 4.15, 13.29], [-1.8, 5.19, 14.03], [-1.8, 3.11, 14.76], [-1.8, 5.19, 16.23], [-1.8, 3.11, 16.96], [0.0, 4.15, 17.69], [-1.8, 3.11, 19.16], [0.0, 4.15, 19.89], [-1.8, 5.19, 20.63], [-0.01, 4.22, 22.17], [-1.82, 5.24, 22.85], [-1.89, 3.07, 23.53], [-2.04, 5.13, 25.13], [-1.72, 3.1, 25.73], [-0.63, 4.37, 27.07], [-4.84, 4.35, 40.58], [-4.28, 2.79, 39.64], [-3.31, 4.35, 38.79], [-5.58, 2.8, 38.29], [-6.44, -1.87, 37.41], [-2.81, 2.8, 36.53], [-5.05, 4.35, 36.06], [-4.2, 2.79, 35.18], [-3.37, 4.36, 34.28], [-5.61, 2.8, 33.85], [-6.46, -1.87, 32.97], [-2.82, 2.8, 32.09], [-5.07, 4.35, 31.63], [-4.21, 2.79, 30.74], [-3.33, 4.36, 29.89], [-5.58, 2.73, 29.39], [-6.44, -1.92, 28.57], [-2.78, 2.88, 27.64], [-0.35, 4.35, 40.58], [-8.77, -0.32, 39.64], [-7.8, 1.24, 38.79], [-1.09, 2.8, 38.29], [-1.95, 4.35, 37.41], [-7.3, -0.31, 36.53], [-0.56, 4.35, 36.06], [-8.69, -0.32, 35.18], [-7.86, 1.25, 34.28], [-1.12, 2.8, 33.85], [-1.97, 4.36, 32.97], [-7.32, -0.31, 32.09], [-0.59, 4.36, 31.61], [-8.71, -0.31, 30.73], [-7.83, 1.25, 29.88], [-1.1, 2.8, 29.35], [-1.97, 4.39, 28.57], [-7.38, -0.39, 27.71], [-4.84, 1.24, 40.58], [-4.28, -0.32, 39.64], [-3.31, 1.24, 38.79], [-5.58, -0.32, 38.29], [-6.44, 1.24, 37.41], [-2.81, -0.31, 36.53], [-5.05, 1.24, 36.06], [-4.2, -0.32, 35.18], [-3.37, 1.25, 34.28], [-5.61, -0.31, 33.85], [-6.46, 1.24, 32.97], [-2.82, -0.31, 32.09], [-5.07, 1.24, 31.62], [-4.21, -0.32, 30.74], [-3.32, 1.24, 29.9], [-5.59, -0.34, 29.4], [-6.49, 1.19, 28.56], [-2.94, -0.31, 27.68], [-0.35, 1.24, 40.58], [-8.77, 2.79, 39.64], [-7.8, -1.87, 38.79], [-1.09, -0.32, 38.29], [-1.95, 1.24, 37.41], [-7.3, 2.8, 36.53], [-0.56, 1.24, 36.06], [-8.69, 2.79, 35.18], [-7.86, -1.86, 34.28], [-1.12, -0.31, 33.85], [-1.97, 1.25, 32.97], [-7.32, 2.8, 32.09], [-0.58, 1.25, 31.62], [-8.7, 2.81, 30.74], [-7.82, -1.87, 29.88], [-1.07, -0.27, 29.36], [-2.02, 1.27, 28.53], [-7.28, 2.75, 27.57]], "largest_force_eV_per_A": 0.023}, "notes_on_the_results": {"warnings": ["The joined cell has rearranged, moving an atom of O in ZrO₂ by 1.7 Å, and another search could end elsewhere.", "The crystals have begun to react or mix, and the values include that. These atoms have lost at least half of their shortest bonds to their own crystal, and are bonded to the other: 1 O of ZrO₂ (from Zr to Ru)."]}, "run_times": ["structure search with the learned potential PET-MAD and D3 (177 atoms): 607 s on 16 vCPUs (AMD EPYC).", "r²SCAN+rVV10 potentials and edges of a bulk crystal in our DFT code (3 atoms): 3 s on 16 vCPUs (AMD EPYC).", "HSE06 band edges of a bulk crystal in our DFT code (3 atoms): 7 s on 16 vCPUs (Intel Xeon).", "r²SCAN+rVV10 relaxation of a slab in our DFT code, 3 runs (72 to 177 atoms): 69 to 556 s each on 16 vCPUs (AMD EPYC, Intel Xeon).", "r²SCAN+rVV10 single point of a slab in our DFT code (177 atoms): 254 s on 60 vCPUs (Intel Xeon).", "r²SCAN+rVV10 single point of a slab in our DFT code, 2 runs (72 to 105 atoms): 71 to 117 s each on 16 vCPUs (AMD EPYC)."]}